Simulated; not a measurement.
{"subject": "Diffusion of S along the coincidence interface of Cu(111) with Ta-terminated trigonal Ta2N(0001)", "series": ["Solutes and the host's own atoms diffusing along the coincidence interface of Cu(111) with Ta-terminated trigonal Ta2N(0001), in which the moving element changes", "Diffusion of S along interfaces of Cu (fcc), in which the liner or cap changes"], "method": "Plane-wave PAW r²SCAN, at a cutoff of 510 eV, with no spin–orbit coupling, zero-point energy, tunnelling or entropy. The periodic cell has 435 sites and one defect, 15.8 Å from its images. Its size is fixed, as are the atoms at its second interface, 14.7 Å away through the Cu and 9.8 Å on the other side. The perfect crystal's cell has 108 sites, and meshes that are about as dense. A learned potential proposed the defect's forms and the hops between them, some of several atoms at once, from 4.5 Å into the Cu, where heights are negative, to 1.0 Å beyond the interface. The guest wasn't tried on the sites of the Ta2N or inside that, where it may lie lower. An optimiser of ours then relaxed on r²SCAN's forces the forms that might be lowest, and the forms and saddles of the lowest routes, aiming at 0.03 eV/Å, on 2 k-points and with a Gaussian smearing of 0.25 eV. Those runs had no spin. It passed by those of the host's hops that the potential, corrected by the case's DFT results, put about 0.3 eV or more under their route's top. Hops in which atoms pass from site to site in a ring round the cell were left out. Each relaxed hop was traced from end to end, in steps that move no atom by more than about 1 Å, so a short one may have no points but its ends and its top. No frequencies were calculated. Each energy is a single point on 12 k-points, with a search for lower electronic states, extrapolated from a smearing of 0.15 eV. There the program solves a few k-points and interpolates to the rest, and the search's trials take a coarser mesh. The other methods are such single points on r²SCAN's deciding structures, on 12 k-points, scaled to their own volume of Cu: PBEsol (480 eV, lengths × 0.9964) and RPBE (480 eV, lengths × 1.0269). Lengths, charges and moments are r²SCAN's. A route is a chain of hops that carries S on without end, at least partly along the named direction, and its migration barrier is its highest point over that defect's lowest form. A guest and its vacancy or extra atom travel together, within about half the cell's width, so routes on which they part are left out. Each activation energy counts from the lowest state in its own cell, so where the interface binds the mover it can have a higher one than the crystal and still carry more. An activation energy adds the cost of forming that defect from the lowest state of S in the same cell, with the host's atoms taken from or given to the perfect crystal.", "known_errors": "In random cases without a gap, a second search, twice as hard and on another potential, changed the easiest direction's value by 0.03 eV on average (2% of the mean value), and by over 0.1 eV in 4 of 32, and the other direction's by 0.02 eV on average (1% of the mean value), and by over 0.1 eV in 3 of 32. In tests, mostly of metals' grain boundaries, a new search in a cell of about twice the area changed the easiest direction's value by 0.15 eV on average (8% of the mean value), and by over 0.1 eV in 7 of 12, and the other direction's by 0.13 eV on average (6% of the mean value), and by over 0.1 eV in 3 of 11. One ordered boundary or interface at 0 K isn't a real one, which is more disordered and has many routes.", "lab_check": "This sort missed its lab check, of activation energies along wires' interfaces. Differences between liners or caps were off by 0.39 eV, or 128% of their measured size. Real liners and caps are often amorphous, and ours are crystals.", "clean_interface": {"method": "r²SCAN", "surface_cells_of_wire_and_partner": [13, 9], "angle_between_their_shortest_lattice_vectors_deg": 13.9, "wire_strain_percent": 0, "partner_principal_strains_percent": [-1.2, -1.2], "wire_thickness_A": 14.7, "partner_thickness_A": 9.8, "wire_atoms_in_a_full_layer": 13, "wire_atoms_added_at_the_interface": 0, "wires_outer_layers": [{"atoms": 13, "spacing_from_the_partners_first_layer_A": 2.23}], "pairs_across_the_interface": {"Cu-N": {"shortest_A": 3.5}, "Cu-Ta": {"shortest_A": 2.48, "within_3.62_A": {"pairs_per_nm2": 51.4, "mean_A": 2.85}}}, "work_of_separation_J_m2": 3.96, "work_of_parting_one_layer_within_the_wire_J_m2": 2.92, "found_by": "learned potentials' searches over translations and the number of the wire's atoms, with the lowest forms relaxed in r²SCAN. The orientation and termination were chosen, and the interface was kept sharp."}, "doubts": ["This cell has three times the area of our usual one for this interface, in which a defect can join its own image, so other movers' values in that one aren't strictly comparable."], "in_the_perfect_crystal": [{"defect": "S on a site", "searched": {"PET-MAD": {"starts": 5, "forms": 1}, "r²SCAN": {"forms": 1}}, "forms": [{"form": "A", "S": {"neighbours_A": {"Cu": [2.55, 2.55, 2.55, 2.56, 2.56, 2.56, 2.56, 2.56, 2.57, 2.57, 2.57, 2.57]}, "next_atom_beyond_those_A": 3.59, "Voronoi_volume_A3": 11.9, "from_the_nearest_Cu_site_A": 0.01, "Bader_charge_e": -0.75}, "over_the_lowest_form_eV": {"r²SCAN": 0.0}}], "lowest_form_over_the_lowest_state_of_S_here_eV": {"r²SCAN": 0.0, "PBEsol": 0.0, "RPBE": 0.0}}, {"defect": "S in place of Cu, with one Cu vacancy", "searched": {"PET-MAD": {"starts": 20, "forms": 5, "paths": 9}, "r²SCAN": {"forms": 1, "paths": 2}}, "forms": [{"form": "A", "S": {"neighbours_A": {"Cu": [2.4, 2.4, 2.41, 2.41, 2.55, 2.58, 2.7, 2.71, 2.72, 2.72, 2.81]}, "next_atom_beyond_those_A": 3.39, "Voronoi_volume_A3": 13.1, "from_the_nearest_Cu_site_A": 0.29, "Bader_charge_e": -0.74}, "emptiest_Cu_site_before_it_was_emptied": {"neighbours_A": {"Cu": [2.53, 2.53, 2.53, 2.53, 2.53, 2.53, 2.53, 2.53, 2.53, 2.53, 2.53, 2.53]}, "next_atom_beyond_those_A": 3.58, "Voronoi_volume_A3": 11.4}, "nearest_atom_to_that_site_now_A": 2.24, "S_to_that_A": 2.24, "over_the_lowest_form_eV": {"r²SCAN": 0.0}}], "lowest_form_over_the_lowest_state_of_S_here_eV": {"r²SCAN": 0.73, "PBEsol": 0.87, "RPBE": 0.64}, "main_hops": [{"hop": 1, "between_forms": ["A", "A"], "atoms_that_move_A": [["S", 1.96]], "S_at_the_top": {"neighbours_A": {"Cu": [2.25, 2.26, 2.29, 2.29]}, "next_atom_beyond_those_A": 2.73, "Voronoi_volume_A3": 14.4, "Bader_charge_e": -0.71}, "top_over_its_two_ends_eV": {"r²SCAN": [0.2, 0.2]}, "top_over_the_lowest_form_eV": {"r²SCAN": 0.2}}, {"hop": 2, "between_forms": ["A", "A"], "atoms_that_move_A": [["Cu", 2.5]], "Cu_at_the_top": {"neighbours_A": {"S": [2.25], "Cu": [2.34, 2.36, 2.36, 2.74, 2.75, 2.75, 2.76]}, "next_atom_beyond_those_A": 3.29, "Voronoi_volume_A3": 14.5, "Bader_charge_e": 0.2}, "top_over_its_two_ends_eV": {"r²SCAN": [0.74, 0.74]}, "top_over_the_lowest_form_eV": {"r²SCAN": 0.74}}], "lowest_route_in_any_direction": {"hops_in_a_repeat": 4, "repeat_A": 2.53, "highest_hop": 2, "migration_barrier_eV": {"r²SCAN": 0.74, "PBEsol": 0.74, "RPBE": 0.64}}}, {"defect": "S as an interstitial, or on a site beside an interstitial Cu atom", "not_calculated": "The learned potential put this defect's forms, and any routes that it found, over 1 eV above another's."}], "at_the_interface": [{"defect": "S on a site", "searched": {"PET-MAD": {"starts": 26, "forms": 10}, "r²SCAN": {"forms": 3}}, "forms": [{"form": "A", "S": {"height_A": -0.7, "neighbours_A": {"Cu": [2.27, 2.3, 2.56, 2.66, 2.67], "Ta": [2.41, 2.48, 2.67]}, "next_atom_beyond_those_A": 3.03, "Voronoi_volume_A3": 13.0, "from_the_nearest_Cu_site_A": 0.62, "Bader_charge_e": -1.04}, "over_the_lowest_form_eV": {"r²SCAN": 0.0}}, {"form": "B", "S": {"height_A": -1.59, "neighbours_A": {"Cu": [2.28, 2.28, 2.28, 2.47, 2.48, 2.48, 2.55, 2.56, 2.56], "Ta": [2.47]}, "next_atom_beyond_those_A": 3.4, "Voronoi_volume_A3": 11.0, "from_the_nearest_Cu_site_A": 0.13, "Bader_charge_e": -0.9}, "over_the_lowest_form_eV": {"r²SCAN": 0.1}}], "lowest_form_over_the_lowest_state_of_S_here_eV": {"r²SCAN": 0.22, "PBEsol": 0.08, "RPBE": 0.03}}, {"defect": "S in place of Cu, with one Cu vacancy", "searched": {"PET-MAD": {"starts": 270, "forms": 214, "paths": 227}, "r²SCAN": {"forms": 16, "paths": 15, "further_tops_looked_at": 7}}, "forms": [{"form": "A", "S": {"height_A": -0.74, "neighbours_A": {"Cu": [2.26, 2.37, 2.75, 2.76], "Ta": [2.46, 2.46, 2.6]}, "next_atom_beyond_those_A": 2.98, "Voronoi_volume_A3": 14.4, "from_the_nearest_Cu_site_A": 0.8, "Bader_charge_e": -1.05}, "emptiest_Cu_site_before_it_was_emptied": {"height_A": -1.46, "neighbours_A": {"Cu": [2.38, 2.38, 2.38, 2.46, 2.46, 2.46, 2.48, 2.48, 2.48], "Ta": [2.48]}, "next_atom_beyond_those_A": 3.43, "Voronoi_volume_A3": 11.2}, "nearest_atom_to_that_site_now_A": 1.87, "S_to_that_A": 1.87, "over_the_lowest_form_eV": {"r²SCAN": 0.0}}, {"form": "B", "S": {"height_A": -0.69, "neighbours_A": {"Cu": [2.29, 2.59, 2.66, 2.72, 2.87, 2.93], "Ta": [2.46, 2.52, 2.54]}, "next_atom_beyond_those_A": 3.0, "Voronoi_volume_A3": 13.7, "from_the_nearest_Cu_site_A": 0.46, "Bader_charge_e": -1.04}, "emptiest_Cu_site_before_it_was_emptied": {"height_A": -1.46, "neighbours_A": {"Cu": [2.38, 2.38, 2.38, 2.46, 2.46, 2.46, 2.48, 2.48, 2.48], "Ta": [2.48]}, "next_atom_beyond_those_A": 3.43, "Voronoi_volume_A3": 11.2}, "nearest_atom_to_that_site_now_A": 1.85, "S_to_that_A": 4.68, "over_the_lowest_form_eV": {"r²SCAN": 0.63}}, {"form": "C", "S": {"height_A": -0.7, "neighbours_A": {"Cu": [2.26, 2.33, 2.46, 2.62, 2.64], "Ta": [2.4, 2.51, 2.7]}, "next_atom_beyond_those_A": 2.92, "Voronoi_volume_A3": 12.7, "from_the_nearest_Cu_site_A": 0.58, "Bader_charge_e": -1.05}, "emptiest_Cu_site_before_it_was_emptied": {"height_A": -1.07, "neighbours_A": {"Cu": [2.39, 2.42, 2.49, 2.52, 2.54, 2.54, 2.57, 2.65, 3.0], "Ta": [2.66, 2.8, 3.01]}, "next_atom_beyond_those_A": 3.43, "Voronoi_volume_A3": 12.5}, "nearest_atom_to_that_site_now_A": 2.11, "S_to_that_A": 3.34, "over_the_lowest_form_eV": {"r²SCAN": 1.42}}, {"form": "D", "S": {"height_A": -0.76, "neighbours_A": {"Cu": [2.36, 2.37, 2.47, 2.54, 2.55], "Ta": [2.42, 2.49]}, "next_atom_beyond_those_A": 2.9, "Voronoi_volume_A3": 13.7, "from_the_nearest_Cu_site_A": 0.45, "Bader_charge_e": -1.01}, "emptiest_Cu_site_before_it_was_emptied": {"height_A": -1.04, "neighbours_A": {"Cu": [2.39, 2.44, 2.51, 2.52, 2.55, 2.55, 2.57, 2.67, 3.0], "Ta": [2.64, 2.76, 2.98]}, "next_atom_beyond_those_A": 3.5, "Voronoi_volume_A3": 12.6}, "nearest_atom_to_that_site_now_A": 2.17, "S_to_that_A": 2.79, "over_the_lowest_form_eV": {"r²SCAN": 1.49}}], "lowest_form_over_the_lowest_state_of_S_here_eV": {"r²SCAN": 0.0, "PBEsol": 0.0, "RPBE": 0.0}, "main_hops": [{"hop": 1, "between_forms": ["D", "B"], "atoms_that_move_A": [["S", 2.52], ["Cu", 1.84]], "S_at_the_top": {"height_A": -0.82, "neighbours_A": {"Cu": [2.27, 2.45, 2.45, 2.66, 2.7], "Ta": [2.42, 2.49]}, "next_atom_beyond_those_A": 3.06, "Voronoi_volume_A3": 14.3, "Bader_charge_e": -0.97}, "top_over_its_two_ends_eV": {"r²SCAN": [0.04, 0.9]}, "top_over_the_lowest_form_eV": {"r²SCAN": 1.53}}, {"hop": 2, "between_forms": ["B", "one that isn't listed"], "atoms_that_move_A": [["Cu", 2.34], ["Cu", 1.88]], "Cu_at_the_top": {"height_A": -1.01, "neighbours_A": {"S": [2.25], "Cu": [2.36, 2.41, 2.63], "Ta": [2.61, 2.71]}, "next_atom_beyond_those_A": 2.92, "Voronoi_volume_A3": 14.8, "Bader_charge_e": -0.08}, "top_over_the_lowest_form_eV": {"r²SCAN": 1.64}}, {"hop": 3, "between_forms": ["one that isn't listed", "one that isn't listed"], "atoms_that_move_A": [["Cu", 1.95]], "Cu_at_the_top": {"height_A": -0.97, "neighbours_A": {"Cu": [2.38, 2.46, 2.56, 2.78, 2.79, 2.98], "Ta": [2.65, 2.66], "S": [2.85]}, "next_atom_beyond_those_A": 3.2, "Voronoi_volume_A3": 15.6, "Bader_charge_e": -0.16}, "top_over_the_lowest_form_eV": {"r²SCAN": 1.64}}, {"hop": 4, "between_forms": ["C", "D"], "atoms_that_move_A": [["Cu", 2.0]], "Cu_at_the_top": {"height_A": -1.05, "neighbours_A": {"Cu": [2.43, 2.43, 2.68, 2.71, 2.72, 2.77], "Ta": [2.64, 2.75], "S": [2.98]}, "next_atom_beyond_those_A": 3.26, "Voronoi_volume_A3": 15.8, "Bader_charge_e": -0.13}, "top_over_its_two_ends_eV": {"r²SCAN": [0.29, 0.22]}, "top_over_the_lowest_form_eV": {"r²SCAN": 1.71}}], "lowest_route_along_[-101]": {"hops_in_a_repeat": 18, "repeat_A": {"[-101]": 2.53, "[1-21]": 8.76}, "highest_hop": 4, "migration_barrier_eV": {"r²SCAN": 1.71, "PBEsol": 1.62, "RPBE": 1.39}}, "lowest_route_along_[1-21]": {"hops_in_a_repeat": 18, "repeat_A": {"[-101]": 2.53, "[1-21]": 8.76}, "highest_hop": 4, "migration_barrier_eV": {"r²SCAN": 1.71, "PBEsol": 1.62, "RPBE": 1.39}}}, {"defect": "S as an interstitial, or on a site beside an interstitial Cu atom", "not_calculated": "The learned potential put this defect's forms, and any routes that it found, over 1 eV above another's."}], "result": {"in the perfect crystal": {"carried_in_r²SCAN_by": "S in place of Cu, with one Cu vacancy", "activation_energy_eV": {"r²SCAN": 1.47, "PBEsol": 1.61, "RPBE": 1.28}}, "along [-101]": {"carried_in_r²SCAN_by": "S in place of Cu, with one Cu vacancy", "activation_energy_eV": {"r²SCAN": 1.71, "PBEsol": 1.62, "RPBE": 1.39}}, "along [1-21]": {"carried_in_r²SCAN_by": "S in place of Cu, with one Cu vacancy", "activation_energy_eV": {"r²SCAN": 1.71, "PBEsol": 1.62, "RPBE": 1.39}}, "segregation_energy_eV_negative_if_bound": {"r²SCAN": -1.13, "PBEsol": -0.91, "RPBE": -0.94}, "easiest_top_over_the_lowest_state_in_the_perfect_crystal_eV": {"r²SCAN": 0.58, "PBEsol": 0.71, "RPBE": 0.45}, "easiest_direction_less_the_perfect_crystal_eV": {"r²SCAN": 0.24, "PBEsol": 0.0, "RPBE": 0.11}, "agreement": "In r²SCAN and RPBE the activation energy is higher along the interface. In PBEsol the difference is within 0.05 eV of zero. They span 0.24 eV, or 100% of the largest.", "with_the_segregation_energy_counted": {"about": "That difference plus the segregation energy is the change in the activation energy of the flux of S, while it's dilute and in equilibrium with the perfect crystal. A strongly bound one soon fills its sites, and then gains less.", "easiest_direction_less_the_perfect_crystal_eV": {"r²SCAN": -0.89, "PBEsol": -0.91, "RPBE": -0.83}, "agreement": "The methods agree on the sign. In r²SCAN, PBEsol and RPBE that flux has a lower activation energy along the interface. They span 0.08 eV, or 9% of the largest."}, "log10_rates": {"about": "The common logarithm of (kT/h) exp(−E/kT), per second, with that activation energy as E. The prefactor is assumed, and entropies and correlation are left out, so it may be off by a few powers of ten.", "at_100_C": {"easiest direction": {"r²SCAN": -10.2, "PBEsol": -9.0, "RPBE": -5.9, "spread": 4.3}, "perfect crystal": {"r²SCAN": -7.0, "PBEsol": -8.9, "RPBE": -4.4, "spread": 4.5}}, "at_400_C": {"easiest direction": {"r²SCAN": 0.3, "PBEsol": 1.0, "RPBE": 2.7, "spread": 2.4}, "perfect crystal": {"r²SCAN": 2.1, "PBEsol": 1.1, "RPBE": 3.6, "spread": 2.5}}}}, "structures": {"of": "S in place of Cu, with one Cu vacancy, at the interface, relaxed in r²SCAN", "cell_A": [[11.3773, 10.9478, 0.0], [-15.1698, 4.3791, 0.0], [0.0, 0.0, 24.4581]], "interface_at_z_A": 12.23, "symbols": "N N N N N N N N N Ta Ta Ta Ta Ta Ta Ta Ta Ta N N N N N N N N N Ta Ta Ta Ta Ta Ta Ta Ta Ta N N N N N N N N N Ta Ta Ta Ta Ta Ta Ta Ta Ta Cu Cu Cu Cu Cu Cu Cu Cu Cu Cu Cu Cu Cu Cu Cu Cu Cu Cu Cu Cu Cu Cu Cu Cu Cu Cu Cu Cu Cu Cu Cu Cu Cu Cu Cu Cu Cu Cu Cu Ta Ta Ta Ta Ta Ta Ta Ta Ta N N N N N N N N N Ta Ta Ta Ta Ta Ta Ta Ta Ta Ta Ta Ta Ta Ta Ta Ta Ta Ta Ta Ta Ta Ta Ta Ta Ta Ta Ta N N N N N N N N N Ta Ta Ta Ta Ta Ta Ta Ta Ta Ta Ta Ta Ta Ta Ta Ta Ta Ta Ta Ta Ta Ta Ta Ta Ta Ta Ta N N N N N N N N N Ta Ta Ta Ta Ta Ta Ta Ta Ta Ta Ta Ta Ta Ta Ta Ta Ta Ta Cu Cu Cu Cu Cu Cu Cu Cu Cu Cu Cu Cu Cu Cu Cu Cu Cu Cu Cu Cu Cu Cu Cu Cu Cu Cu Cu Cu Cu Cu Cu Cu Cu Cu Cu Cu Cu Cu Cu Cu Cu Cu Cu Cu Cu Cu Cu Cu Cu Cu Cu Cu Cu Cu Cu Cu Cu Cu Cu Cu Cu Cu Cu Cu Cu Cu Cu Cu Cu Cu Cu Cu Cu Cu Cu Cu Cu Cu Cu Cu Cu Cu Cu Cu Cu Cu Cu Cu Cu Cu Cu Cu Cu Cu Cu Cu Cu Cu Cu Cu Cu Cu Cu Cu Cu Cu Cu Cu Cu Cu Cu Cu Cu Cu Cu Cu Cu Cu Cu Cu Cu Cu Cu Cu Cu Cu Cu Cu Cu Cu Cu Cu Cu Cu Cu Cu Cu Cu Cu Cu Cu Cu Cu Cu Cu Cu Cu Cu Cu Cu Cu Cu Cu Cu Cu Cu Cu Cu Cu Cu Cu Cu Cu Cu Cu Cu Cu Cu Cu Cu Cu Cu Cu Cu Cu Cu Cu Cu Cu Cu Cu Cu Cu Cu Cu Cu Cu Cu Cu Cu Cu Cu Cu Cu Cu Cu Cu Cu Cu Cu Cu Cu Cu Cu Cu Cu Cu Cu Cu Cu Cu Cu Cu Cu Cu Cu Cu Cu Cu Cu Cu Cu Cu Cu Cu Cu Cu Cu Cu Cu Cu Cu S", "lowest_form_A": [[1.26, 7.54, 19.55], [5.49, 3.16, 19.59], [-1.69, 6.8, 19.56], [3.37, 5.35, 19.55], [2.53, 2.43, 19.56], [-4.65, 6.08, 19.56], [0.41, 4.61, 19.55], [-0.44, 1.72, 19.59], [-2.54, 3.87, 19.59], [0.0, 6.32, 20.85], [4.21, 1.93, 20.85], [-2.97, 5.6, 20.85], [2.1, 4.14, 20.85], [1.27, 1.22, 20.85], [2.94, 7.04, 20.85], [-0.84, 3.46, 20.9], [7.21, 2.64, 20.9], [5.0, 4.84, 20.9], [-5.07, 14.11, 19.55], [-0.83, 9.73, 19.59], [-8.01, 13.37, 19.56], [-2.95, 11.92, 19.55], [-3.79, 9.0, 19.56], [-10.97, 12.65, 19.56], [-5.91, 11.18, 19.55], [-6.76, 8.29, 19.59], [-8.87, 10.44, 19.59], [-6.32, 12.89, 20.85], [-2.11, 8.5, 20.85], [-9.29, 12.17, 20.85], [-4.23, 10.71, 20.85], [-5.05, 7.79, 20.85], [-3.38, 13.61, 20.85], [-7.16, 10.03, 20.9], [0.88, 9.21, 20.9], [-1.32, 11.41, 20.9], [3.78, 16.3, 19.55], [8.02, 11.92, 19.59], [0.84, 15.56, 19.56], [5.9, 14.11, 19.55], [5.06, 11.19, 19.56], [-2.12, 14.84, 19.56], [2.94, 13.37, 19.55], [2.09, 10.48, 19.59], [-0.02, 12.63, 19.59], [2.53, 15.08, 20.85], [6.74, 10.69, 20.85], [-0.44, 14.36, 20.85], [4.62, 12.9, 20.85], [3.8, 9.98, 20.85], [5.47, 15.8, 20.85], [1.68, 12.22, 20.9], [9.73, 11.4, 20.9], [7.53, 13.6, 20.9], [5.65, 5.27, 23.28], [-4.49, 5.15, 23.07], [0.28, 0.52, 23.12], [-0.79, 2.68, 23.28], [-1.87, 5.09, 23.12], [-3.38, 7.3, 23.03], [1.64, 2.77, 23.07], [0.53, 4.94, 23.03], [-0.96, 7.4, 23.07], [4.1, 3.13, 23.12], [3.03, 5.29, 23.03], [1.48, 7.28, 23.03], [6.5, 2.99, 23.28], [-0.67, 11.84, 23.28], [-10.81, 11.72, 23.07], [-6.04, 7.09, 23.12], [-7.12, 9.25, 23.28], [-8.19, 11.66, 23.12], [-9.7, 13.86, 23.03], [-4.68, 9.33, 23.07], [-5.79, 11.51, 23.03], [-7.28, 13.97, 23.07], [-2.22, 9.7, 23.12], [-3.29, 11.86, 23.03], [-4.84, 13.85, 23.03], [0.18, 9.56, 23.28], [8.18, 14.03, 23.28], [-1.96, 13.91, 23.07], [2.81, 9.28, 23.12], [1.73, 11.44, 23.28], [0.66, 13.85, 23.12], [-0.85, 16.05, 23.03], [4.17, 11.52, 23.07], [3.06, 13.7, 23.03], [1.57, 16.16, 23.07], [6.62, 11.89, 23.12], [5.56, 14.05, 23.03], [4.01, 16.04, 23.03], [9.03, 11.75, 23.28], [5.93, 1.47, 13.35], [3.76, 3.65, 13.33], [-3.36, 7.29, 13.25], [1.69, 5.82, 13.4], [0.86, 2.93, 13.28], [2.53, 8.72, 13.35], [-1.21, 5.1, 13.33], [6.73, 4.37, 13.38], [4.64, 6.52, 13.35], [1.27, 7.54, 14.68], [5.45, 3.15, 14.65], [-1.69, 6.81, 14.62], [3.38, 5.34, 14.68], [2.54, 2.38, 14.62], [-4.62, 6.08, 14.62], [0.43, 4.6, 14.67], [-0.38, 1.7, 14.64], [-2.5, 3.9, 14.64], [-0.0, 6.32, 15.93], [4.22, 1.93, 15.92], [-2.94, 5.59, 15.91], [2.11, 4.12, 15.94], [1.28, 1.21, 15.92], [2.96, 7.05, 15.94], [-0.84, 3.4, 15.94], [7.16, 2.67, 15.94], [5.06, 4.86, 15.94], [5.9, 1.46, 18.29], [3.79, 3.64, 18.29], [-3.38, 7.3, 18.28], [1.68, 5.84, 18.28], [0.83, 2.91, 18.29], [8.85, 2.19, 18.29], [-1.28, 5.11, 18.29], [6.74, 4.38, 18.31], [4.64, 6.57, 18.29], [-0.39, 8.04, 13.35], [-2.55, 10.24, 13.34], [-9.69, 13.86, 13.25], [-4.63, 12.41, 13.4], [-5.51, 9.5, 13.35], [-3.79, 15.29, 13.35], [-7.55, 11.68, 13.35], [0.42, 10.94, 13.39], [-1.68, 13.1, 13.34], [-5.05, 14.11, 14.68], [-0.86, 9.73, 14.65], [-8.01, 13.39, 14.62], [-2.94, 11.92, 14.68], [-3.79, 8.98, 14.62], [-10.94, 12.65, 14.63], [-5.9, 11.18, 14.68], [-6.74, 8.25, 14.65], [-8.84, 10.47, 14.65], [-6.32, 12.89, 15.93], [-2.11, 8.51, 15.91], [-9.26, 12.16, 15.91], [-4.21, 10.69, 15.93], [-5.05, 7.78, 15.91], [-3.36, 13.62, 15.93], [-7.16, 9.97, 15.93], [0.84, 9.24, 15.93], [-1.26, 11.43, 15.94], [-0.43, 8.03, 18.28], [-2.53, 10.21, 18.29], [-9.7, 13.86, 18.28], [-4.64, 12.4, 18.28], [-5.49, 9.48, 18.28], [2.52, 8.76, 18.29], [-7.6, 11.67, 18.29], [0.42, 10.94, 18.31], [-1.69, 13.13, 18.29], [8.46, 10.24, 13.35], [6.3, 12.43, 13.34], [-0.83, 15.99, 13.16], [4.21, 14.59, 13.4], [3.34, 11.68, 13.35], [5.04, 17.48, 13.34], [1.3, 13.87, 13.35], [9.3, 13.13, 13.38], [7.17, 15.29, 13.36], [3.8, 16.29, 14.68], [8.0, 11.92, 14.64], [0.82, 15.58, 14.62], [5.91, 14.11, 14.68], [5.06, 11.17, 14.62], [-2.07, 14.85, 14.62], [2.96, 13.37, 14.68], [2.12, 10.44, 14.65], [0.01, 12.66, 14.65], [2.53, 15.08, 15.93], [6.75, 10.7, 15.91], [-0.42, 14.35, 15.92], [4.64, 12.88, 15.94], [3.8, 9.97, 15.91], [5.49, 15.81, 15.93], [1.69, 12.15, 15.94], [9.7, 11.43, 15.93], [7.6, 13.62, 15.93], [8.42, 10.22, 18.28], [6.32, 12.4, 18.29], [-0.85, 16.05, 18.29], [4.21, 14.59, 18.28], [3.36, 11.67, 18.28], [11.37, 10.95, 18.29], [1.26, 13.86, 18.29], [9.26, 13.13, 18.31], [7.16, 15.32, 18.29], [6.73, 4.38, 0.89], [-3.36, 4.44, 0.81], [-4.65, 6.58, 0.72], [0.46, 2.14, 0.82], [-0.81, 4.33, 0.76], [-2.13, 6.56, 0.72], [2.95, 2.18, 0.73], [1.73, 4.37, 0.69], [0.37, 6.53, 0.68], [5.4, 2.17, 0.82], [4.22, 4.44, 0.77], [2.92, 6.62, 0.68], [7.93, 2.17, 0.76], [-0.83, 1.45, 2.86], [-2.11, 3.66, 2.85], [-3.39, 5.86, 2.83], [1.69, 1.46, 2.85], [0.43, 3.66, 2.83], [-0.85, 5.84, 2.8], [4.19, 1.45, 2.85], [2.94, 3.65, 2.82], [1.68, 5.84, 2.78], [0.4, 8.02, 2.82], [5.45, 3.64, 2.86], [4.19, 5.85, 2.82], [2.94, 8.04, 2.8], [-2.11, 5.12, 4.88], [-3.38, 7.3, 4.89], [1.68, 2.93, 4.91], [0.42, 5.12, 4.89], [-0.84, 7.31, 4.88], [4.19, 2.92, 4.91], [2.93, 5.12, 4.9], [1.68, 7.3, 4.89], [6.73, 2.92, 4.89], [5.45, 5.11, 4.9], [-4.65, 5.11, 4.89], [0.42, 0.73, 4.91], [-0.84, 2.93, 4.9], [-0.85, 4.38, 6.94], [-2.11, 6.56, 6.92], [2.95, 2.21, 6.98], [1.68, 4.39, 7.01], [0.41, 6.58, 6.99], [5.47, 2.2, 6.96], [4.19, 4.4, 6.99], [2.93, 6.59, 6.99], [7.96, 2.19, 6.97], [6.72, 4.39, 6.95], [-3.38, 4.37, 6.94], [-4.67, 6.58, 6.92], [0.41, 2.2, 6.96], [0.42, 3.63, 9.05], [-0.88, 5.75, 9.03], [4.23, 1.41, 8.98], [2.99, 3.67, 9.12], [1.67, 5.84, 9.1], [0.36, 8.01, 9.09], [5.49, 3.66, 9.01], [4.2, 5.89, 9.09], [2.86, 8.1, 9.03], [-0.87, 1.5, 9.02], [-2.15, 3.64, 9.02], [-3.43, 5.84, 8.91], [1.7, 1.48, 8.98], [0.49, 5.0, 11.18], [-0.99, 6.94, 11.12], [4.65, 2.65, 11.08], [3.02, 5.29, 11.2], [1.52, 7.31, 11.21], [6.98, 2.95, 11.16], [5.41, 5.0, 11.16], [-4.93, 5.42, 11.15], [0.45, 1.16, 11.09], [-1.0, 3.11, 11.16], [-2.54, 5.04, 11.11], [-3.39, 7.33, 10.76], [0.41, 10.95, 0.89], [-9.68, 11.01, 0.81], [-10.97, 13.15, 0.72], [-5.87, 8.71, 0.81], [-7.14, 10.9, 0.76], [-8.45, 13.13, 0.72], [-3.37, 8.75, 0.72], [-4.59, 10.93, 0.68], [-5.95, 13.1, 0.68], [-0.92, 8.75, 0.81], [-2.1, 11.01, 0.76], [-3.4, 13.19, 0.69], [1.61, 8.75, 0.76], [-7.16, 8.02, 2.85], [-8.44, 10.23, 2.86], [-9.71, 12.43, 2.83], [-4.63, 8.03, 2.83], [-5.9, 10.22, 2.82], [-7.18, 12.4, 2.8], [-2.13, 8.02, 2.83], [-3.38, 10.22, 2.8], [-4.65, 12.41, 2.78], [-5.91, 14.58, 2.82], [-0.87, 10.22, 2.86], [-2.13, 12.42, 2.83], [-3.38, 14.6, 2.82], [-8.44, 11.68, 4.88], [-9.7, 13.87, 4.89], [-4.65, 9.5, 4.88], [-5.91, 11.69, 4.89], [-7.16, 13.87, 4.88], [-2.12, 9.5, 4.89], [-3.39, 11.69, 4.9], [-4.64, 13.86, 4.89], [0.42, 9.5, 4.89], [-0.86, 11.69, 4.9], [-10.98, 11.68, 4.88], [-5.92, 7.3, 4.89], [-7.18, 9.5, 4.88], [-7.17, 10.94, 6.96], [-8.43, 13.13, 6.92], [-3.37, 8.79, 6.92], [-4.64, 10.96, 6.99], [-5.91, 13.14, 6.99], [-0.84, 8.78, 6.93], [-2.1, 10.99, 6.97], [-3.39, 13.15, 7.0], [1.66, 8.77, 6.96], [0.41, 10.97, 6.95], [-9.71, 10.94, 6.94], [-10.99, 13.14, 6.92], [-5.93, 8.78, 6.93], [-5.86, 10.21, 9.09], [-7.2, 12.32, 9.03], [-2.08, 8.02, 8.9], [-3.28, 10.28, 9.03], [-4.64, 12.42, 9.1], [-5.96, 14.58, 9.08], [-0.81, 10.23, 9.02], [-2.1, 12.5, 9.11], [-3.45, 14.68, 9.06], [-7.18, 8.08, 9.02], [-8.46, 10.2, 9.03], [-9.75, 12.39, 8.91], [-4.65, 8.1, 8.9], [-4.24, 9.62, 11.13], [-5.82, 11.57, 11.2], [-7.28, 13.52, 11.12], [-1.82, 9.22, 11.09], [-3.28, 11.86, 11.2], [-4.78, 13.89, 11.2], [0.58, 9.49, 11.17], [-0.92, 11.52, 11.17], [-11.21, 12.0, 11.14], [-5.78, 7.73, 11.11], [-7.25, 9.66, 11.18], [-8.81, 11.6, 11.1], [-9.69, 13.89, 10.77], [9.26, 13.14, 0.89], [-0.83, 13.2, 0.82], [-2.12, 15.34, 0.73], [2.98, 10.9, 0.81], [1.72, 13.09, 0.76], [0.4, 15.32, 0.73], [5.48, 10.94, 0.72], [4.26, 13.12, 0.68], [2.9, 15.29, 0.69], [7.93, 10.93, 0.81], [6.76, 13.2, 0.76], [5.45, 15.38, 0.68], [10.46, 10.93, 0.76], [1.69, 10.22, 2.85], [0.41, 12.43, 2.86], [-0.86, 14.62, 2.85], [4.22, 10.22, 2.83], [2.96, 12.42, 2.82], [1.67, 14.6, 2.81], [6.72, 10.21, 2.83], [5.47, 12.41, 2.8], [4.2, 14.6, 2.78], [2.93, 16.77, 2.83], [7.98, 12.4, 2.85], [6.72, 14.61, 2.82], [5.46, 16.79, 2.8], [0.41, 13.88, 4.91], [-0.85, 16.06, 4.92], [4.2, 11.69, 4.88], [2.95, 13.88, 4.89], [1.68, 16.06, 4.91], [6.73, 11.69, 4.88], [5.46, 13.88, 4.89], [4.21, 16.06, 4.9], [9.27, 11.68, 4.88], [8.0, 13.87, 4.89], [-2.12, 13.87, 4.91], [2.94, 9.49, 4.88], [1.68, 11.7, 4.89], [1.69, 13.13, 6.97], [0.42, 15.32, 6.97], [5.48, 10.98, 6.92], [4.21, 13.15, 6.99], [2.94, 15.33, 7.0], [8.02, 10.97, 6.93], [6.74, 13.16, 6.96], [5.46, 15.34, 7.0], [10.51, 10.95, 6.97], [9.26, 13.14, 6.94], [-0.85, 13.15, 6.98], [-2.12, 15.33, 6.97], [2.92, 10.97, 6.93], [2.99, 12.39, 9.09], [1.66, 14.51, 9.05], [6.77, 10.2, 8.9], [5.57, 12.45, 9.03], [4.21, 14.61, 9.1], [2.87, 16.77, 9.12], [8.03, 12.41, 9.02], [6.74, 14.67, 9.09], [5.38, 16.87, 9.04], [1.66, 10.26, 9.03], [0.4, 12.4, 9.04], [-0.88, 14.64, 9.03], [4.2, 10.27, 8.9], [4.59, 11.77, 11.13], [3.01, 13.74, 11.2], [1.46, 15.65, 11.15], [7.02, 11.41, 11.09], [5.54, 14.01, 11.2], [4.01, 16.04, 11.21], [9.41, 11.69, 11.16], [7.9, 13.73, 11.18], [-2.34, 14.27, 11.16], [3.05, 9.88, 11.1], [1.6, 11.81, 11.17], [0.01, 13.74, 11.13], [2.44, 2.38, 11.48]], "top_of_the_easiest_route_A": [[1.26, 7.54, 19.55], [5.49, 3.16, 19.59], [-1.69, 6.8, 19.56], [3.37, 5.35, 19.55], [2.53, 2.43, 19.56], [-4.65, 6.08, 19.56], [0.41, 4.61, 19.55], [-0.44, 1.72, 19.59], [-2.54, 3.87, 19.59], [0.0, 6.32, 20.85], [4.21, 1.93, 20.85], [-2.97, 5.6, 20.85], [2.1, 4.14, 20.85], [1.27, 1.22, 20.85], [2.94, 7.04, 20.85], [-0.84, 3.46, 20.9], [7.21, 2.64, 20.9], [5.0, 4.84, 20.9], [-5.07, 14.11, 19.55], [-0.83, 9.73, 19.59], [-8.01, 13.37, 19.56], [-2.95, 11.92, 19.55], [-3.79, 9.0, 19.56], [-10.97, 12.65, 19.56], [-5.91, 11.18, 19.55], [-6.76, 8.29, 19.59], [-8.87, 10.44, 19.59], [-6.32, 12.89, 20.85], [-2.11, 8.5, 20.85], [-9.29, 12.17, 20.85], [-4.23, 10.71, 20.85], [-5.05, 7.79, 20.85], [-3.38, 13.61, 20.85], [-7.16, 10.03, 20.9], [0.88, 9.21, 20.9], [-1.32, 11.41, 20.9], [3.78, 16.3, 19.55], [8.02, 11.92, 19.59], [0.84, 15.56, 19.56], [5.9, 14.11, 19.55], [5.06, 11.19, 19.56], [-2.12, 14.84, 19.56], [2.94, 13.37, 19.55], [2.09, 10.48, 19.59], [-0.02, 12.63, 19.59], [2.53, 15.08, 20.85], [6.74, 10.69, 20.85], [-0.44, 14.36, 20.85], [4.62, 12.9, 20.85], [3.8, 9.98, 20.85], [5.47, 15.8, 20.85], [1.68, 12.22, 20.9], [9.73, 11.4, 20.9], [7.53, 13.6, 20.9], [5.65, 5.27, 23.28], [-4.49, 5.15, 23.07], [0.28, 0.52, 23.12], [-0.79, 2.68, 23.28], [-1.87, 5.09, 23.12], [-3.38, 7.3, 23.03], [1.64, 2.77, 23.07], [0.53, 4.94, 23.03], [-0.96, 7.4, 23.07], [4.1, 3.13, 23.12], [3.03, 5.29, 23.03], [1.48, 7.28, 23.03], [6.5, 2.99, 23.28], [-0.67, 11.84, 23.28], [-10.81, 11.72, 23.07], [-6.04, 7.09, 23.12], [-7.12, 9.25, 23.28], [-8.19, 11.66, 23.12], [-9.7, 13.86, 23.03], [-4.68, 9.33, 23.07], [-5.79, 11.51, 23.03], [-7.28, 13.97, 23.07], [-2.22, 9.7, 23.12], [-3.29, 11.86, 23.03], [-4.84, 13.85, 23.03], [0.18, 9.56, 23.28], [8.18, 14.03, 23.28], [-1.96, 13.91, 23.07], [2.81, 9.28, 23.12], [1.73, 11.44, 23.28], [0.66, 13.85, 23.12], [-0.85, 16.05, 23.03], [4.17, 11.52, 23.07], [3.06, 13.7, 23.03], [1.57, 16.16, 23.07], [6.62, 11.89, 23.12], [5.56, 14.05, 23.03], [4.01, 16.04, 23.03], [9.03, 11.75, 23.28], [5.93, 1.48, 13.36], [3.76, 3.69, 13.37], [-3.39, 7.31, 13.27], [1.64, 5.82, 13.38], [0.85, 2.93, 13.4], [2.52, 8.72, 13.35], [-1.23, 5.12, 13.42], [6.73, 4.38, 13.38], [4.63, 6.52, 13.34], [1.27, 7.53, 14.67], [5.46, 3.16, 14.66], [-1.71, 6.84, 14.64], [3.35, 5.37, 14.69], [2.55, 2.4, 14.67], [-4.62, 6.09, 14.63], [0.43, 4.62, 14.72], [-0.4, 1.7, 14.67], [-2.52, 3.88, 14.66], [-0.01, 6.33, 15.95], [4.22, 1.94, 15.94], [-2.95, 5.6, 15.92], [2.11, 4.14, 15.96], [1.27, 1.21, 15.94], [2.96, 7.06, 15.94], [-0.85, 3.4, 15.96], [7.17, 2.68, 15.94], [5.07, 4.87, 15.94], [5.9, 1.46, 18.29], [3.8, 3.64, 18.3], [-3.38, 7.3, 18.28], [1.68, 5.84, 18.29], [0.83, 2.91, 18.3], [8.85, 2.19, 18.29], [-1.28, 5.11, 18.29], [6.74, 4.38, 18.31], [4.64, 6.57, 18.29], [-0.4, 8.04, 13.36], [-2.55, 10.25, 13.33], [-9.68, 13.88, 13.25], [-4.63, 12.42, 13.39], [-5.51, 9.51, 13.35], [-3.79, 15.32, 13.33], [-7.55, 11.69, 13.35], [0.42, 10.95, 13.38], [-1.68, 13.11, 13.34], [-5.05, 14.13, 14.66], [-0.86, 9.74, 14.65], [-8.01, 13.4, 14.61], [-2.94, 11.92, 14.67], [-3.79, 8.99, 14.63], [-10.94, 12.65, 14.62], [-5.89, 11.19, 14.67], [-6.74, 8.26, 14.64], [-8.84, 10.48, 14.65], [-6.32, 12.9, 15.92], [-2.11, 8.52, 15.92], [-9.27, 12.17, 15.9], [-4.21, 10.7, 15.93], [-5.05, 7.78, 15.91], [-3.36, 13.63, 15.93], [-7.16, 9.98, 15.93], [0.84, 9.24, 15.93], [-1.26, 11.43, 15.93], [-0.43, 8.04, 18.29], [-2.53, 10.21, 18.29], [-9.69, 13.87, 18.27], [-4.64, 12.4, 18.28], [-5.49, 9.48, 18.28], [2.53, 8.76, 18.29], [-7.6, 11.67, 18.28], [0.42, 10.94, 18.31], [-1.69, 13.13, 18.29], [8.47, 10.26, 13.34], [6.31, 12.43, 13.34], [-0.82, 16.04, 13.24], [4.21, 14.59, 13.4], [3.34, 11.69, 13.35], [5.04, 17.48, 13.34], [1.29, 13.86, 13.34], [9.35, 13.17, 13.3], [7.17, 15.28, 13.36], [3.8, 16.3, 14.68], [8.03, 11.96, 14.61], [0.83, 15.58, 14.64], [5.91, 14.11, 14.68], [5.06, 11.18, 14.62], [-2.08, 14.85, 14.63], [2.95, 13.37, 14.68], [2.11, 10.44, 14.64], [0.01, 12.66, 14.65], [2.53, 15.08, 15.94], [6.74, 10.7, 15.9], [-0.42, 14.35, 15.92], [4.64, 12.88, 15.93], [3.8, 9.97, 15.91], [5.49, 15.81, 15.94], [1.69, 12.16, 15.93], [9.69, 11.44, 15.93], [7.6, 13.62, 15.93], [8.42, 10.22, 18.28], [6.32, 12.4, 18.28], [-0.85, 16.05, 18.29], [4.21, 14.59, 18.28], [3.36, 11.67, 18.28], [11.37, 10.95, 18.29], [1.25, 13.86, 18.29], [9.26, 13.13, 18.32], [7.16, 15.32, 18.29], [6.74, 4.37, 0.88], [-3.36, 4.43, 0.81], [-4.65, 6.57, 0.72], [0.46, 2.13, 0.8], [-0.81, 4.32, 0.76], [-2.13, 6.55, 0.72], [2.96, 2.17, 0.72], [1.73, 4.35, 0.68], [0.38, 6.51, 0.68], [5.41, 2.16, 0.81], [4.23, 4.43, 0.76], [2.93, 6.61, 0.68], [7.94, 2.16, 0.76], [-0.84, 1.43, 2.84], [-2.12, 3.64, 2.85], [-3.39, 5.84, 2.83], [1.7, 1.44, 2.82], [0.43, 3.63, 2.81], [-0.85, 5.81, 2.8], [4.2, 1.43, 2.83], [2.95, 3.63, 2.8], [1.68, 5.82, 2.78], [0.41, 7.99, 2.82], [5.46, 3.62, 2.85], [4.2, 5.83, 2.82], [2.94, 8.01, 2.8], [-2.12, 5.09, 4.88], [-3.38, 7.27, 4.89], [1.68, 2.9, 4.86], [0.42, 5.09, 4.89], [-0.84, 7.27, 4.88], [4.2, 2.89, 4.89], [2.94, 5.08, 4.89], [1.68, 7.26, 4.89], [6.75, 2.89, 4.88], [5.46, 5.07, 4.9], [-4.65, 5.07, 4.9], [0.42, 0.69, 4.86], [-0.86, 2.9, 4.87], [-0.86, 4.34, 6.93], [-2.11, 6.52, 6.92], [2.95, 2.17, 6.92], [1.7, 4.35, 6.97], [0.41, 6.53, 7.0], [5.5, 2.16, 6.92], [4.2, 4.35, 6.99], [2.94, 6.54, 6.99], [7.99, 2.16, 6.97], [6.74, 4.34, 6.95], [-3.37, 4.32, 6.96], [-4.65, 6.53, 6.94], [0.39, 2.15, 6.87], [0.43, 3.55, 8.92], [-0.87, 5.68, 9.02], [4.27, 1.39, 8.88], [2.97, 3.59, 9.09], [1.64, 5.77, 9.12], [0.37, 7.95, 9.11], [5.5, 3.61, 9.01], [4.19, 5.83, 9.08], [2.86, 8.04, 9.02], [-0.87, 1.43, 8.98], [-2.08, 3.56, 9.15], [-3.4, 5.76, 8.93], [1.62, 1.4, 8.82], [-0.34, 4.03, 11.18], [-0.82, 6.66, 11.2], [4.68, 2.56, 11.11], [3.02, 5.25, 11.19], [1.56, 7.26, 11.2], [7.01, 2.93, 11.18], [5.42, 4.92, 11.16], [-4.96, 5.4, 11.15], [0.36, 1.42, 11.1], [-2.6, 4.93, 11.2], [-3.29, 7.23, 10.79], [0.41, 10.93, 0.88], [-9.68, 11.0, 0.81], [-10.96, 13.14, 0.72], [-5.86, 8.7, 0.81], [-7.13, 10.88, 0.76], [-8.45, 13.12, 0.72], [-3.37, 8.74, 0.72], [-4.59, 10.92, 0.68], [-5.95, 13.08, 0.68], [-0.92, 8.73, 0.81], [-2.09, 10.99, 0.76], [-3.39, 13.18, 0.68], [1.62, 8.73, 0.76], [-7.16, 8.0, 2.85], [-8.44, 10.21, 2.86], [-9.7, 12.4, 2.83], [-4.63, 8.01, 2.83], [-5.89, 10.2, 2.82], [-7.17, 12.38, 2.8], [-2.13, 7.99, 2.83], [-3.38, 10.2, 2.8], [-4.64, 12.38, 2.77], [-5.91, 14.56, 2.81], [-0.86, 10.18, 2.85], [-2.13, 12.39, 2.81], [-3.38, 14.57, 2.79], [-8.43, 11.65, 4.89], [-9.7, 13.84, 4.89], [-4.64, 9.47, 4.89], [-5.9, 11.65, 4.89], [-7.16, 13.84, 4.88], [-2.12, 9.46, 4.88], [-3.38, 11.64, 4.89], [-4.64, 13.82, 4.88], [0.42, 9.46, 4.88], [-0.85, 11.64, 4.88], [-10.97, 11.64, 4.88], [-5.9, 7.26, 4.89], [-7.17, 9.46, 4.89], [-7.16, 10.89, 6.97], [-8.42, 13.08, 6.92], [-3.36, 8.75, 6.92], [-4.63, 10.92, 7.0], [-5.9, 13.09, 6.98], [-0.82, 8.73, 6.93], [-2.1, 10.93, 6.96], [-3.38, 13.09, 6.99], [1.66, 8.72, 6.96], [0.42, 10.91, 6.95], [-9.7, 10.88, 6.94], [-10.98, 13.1, 6.92], [-5.9, 8.73, 6.94], [-5.83, 10.15, 9.1], [-7.18, 12.26, 9.04], [-2.05, 7.96, 8.9], [-3.26, 10.23, 9.04], [-4.64, 12.38, 9.1], [-5.96, 14.53, 9.07], [-0.81, 10.16, 9.04], [-2.09, 12.44, 9.1], [-3.46, 14.61, 9.02], [-7.15, 8.04, 9.03], [-8.46, 10.15, 9.03], [-9.74, 12.33, 8.9], [-4.6, 8.04, 8.93], [-4.15, 9.56, 11.16], [-5.79, 11.5, 11.21], [-7.29, 13.44, 11.14], [-1.72, 9.05, 11.14], [-3.28, 11.88, 11.2], [-4.83, 13.86, 11.2], [0.64, 9.46, 11.18], [-0.94, 11.43, 11.17], [-11.21, 11.96, 11.12], [-5.73, 7.72, 11.11], [-7.23, 9.62, 11.17], [-8.82, 11.53, 11.11], [-9.68, 13.82, 10.76], [9.26, 13.12, 0.88], [-0.83, 13.19, 0.81], [-2.12, 15.33, 0.72], [2.99, 10.88, 0.81], [1.72, 13.08, 0.76], [0.4, 15.31, 0.72], [5.48, 10.93, 0.72], [4.26, 13.11, 0.68], [2.9, 15.27, 0.68], [7.93, 10.92, 0.81], [6.75, 13.19, 0.76], [5.45, 15.37, 0.68], [10.46, 10.92, 0.76], [1.69, 10.19, 2.85], [0.41, 12.4, 2.85], [-0.86, 14.59, 2.83], [4.22, 10.2, 2.83], [2.96, 12.39, 2.82], [1.68, 14.57, 2.8], [6.72, 10.18, 2.83], [5.47, 12.39, 2.8], [4.2, 14.58, 2.78], [2.94, 16.75, 2.82], [7.98, 12.38, 2.85], [6.72, 14.59, 2.82], [5.47, 16.77, 2.81], [0.42, 13.84, 4.88], [-0.85, 16.03, 4.88], [4.2, 11.66, 4.88], [2.95, 13.85, 4.89], [1.69, 16.03, 4.88], [6.73, 11.65, 4.88], [5.46, 13.84, 4.89], [4.21, 16.02, 4.9], [9.27, 11.65, 4.88], [7.99, 13.84, 4.89], [-2.12, 13.82, 4.87], [2.94, 9.46, 4.88], [1.68, 11.66, 4.89], [1.69, 13.09, 6.97], [0.43, 15.27, 6.9], [5.48, 10.93, 6.92], [4.21, 13.11, 6.99], [2.94, 15.29, 7.0], [8.02, 10.92, 6.92], [6.74, 13.12, 6.96], [5.47, 15.29, 7.0], [10.51, 10.9, 6.94], [9.26, 13.11, 6.95], [-0.84, 13.08, 6.93], [-2.13, 15.26, 6.88], [2.93, 10.92, 6.94], [3.0, 12.34, 9.09], [1.67, 14.46, 9.04], [6.78, 10.15, 8.89], [5.56, 12.41, 9.03], [4.21, 14.57, 9.1], [2.89, 16.74, 9.1], [8.03, 12.37, 9.02], [6.76, 14.61, 9.09], [5.4, 16.82, 9.04], [1.68, 10.21, 9.03], [0.4, 12.34, 9.03], [-0.88, 14.54, 8.89], [4.21, 10.22, 8.9], [4.63, 11.73, 11.14], [3.04, 13.68, 11.21], [1.51, 15.57, 11.17], [7.04, 11.34, 11.1], [5.54, 13.99, 11.2], [4.0, 16.02, 11.21], [9.41, 11.69, 11.12], [7.9, 13.66, 11.17], [-2.45, 14.31, 11.18], [3.07, 9.88, 11.1], [1.58, 11.8, 11.16], [-0.06, 13.7, 11.11], [-0.89, 16.07, 10.7], [2.36, 2.83, 11.51]]}, "run_times": ["search for forms and paths on the learned potential PET-MAD, 7 runs (107 to 435 atoms): 3 to 5,277 s each on 8 vCPUs (AMD EPYC).", "search for forms and paths on the learned potential PET-MAD, 2 runs (434 to 436 atoms): 4,199 to 14,053 s each on 60 vCPUs (AMD EPYC, Intel Xeon).", "force constants on the learned potential PET-MAD, from which DFT's optimiser starts, 32 runs (434 to 435 atoms): 64 to 194 s each on 32 vCPUs (AMD EPYC, Intel Xeon).", "r²SCAN relaxations of forms, paths and saddles in the DFT code, 3 runs (434 to 435 atoms): 1,070 to 1,980 s each on 60 vCPUs (AMD EPYC, Intel Xeon).", "search for forms and paths on the learned potential PET-MAD, 8 runs (434 to 435 atoms): 2 to 1,570 s each on 32 vCPUs (AMD EPYC, Intel Xeon).", "r²SCAN single point, with a search for lower electronic states, in the DFT code, 16 runs (107 to 435 atoms): 39 to 350 s each on one H100.", "PBEsol stresses of the perfect crystal, for its lattice, in the DFT code (1 atoms): 4 s on 16 vCPUs (AMD EPYC).", "PBEsol single point, with a search for lower electronic states, in the DFT code, 8 runs (107 to 435 atoms): 26 to 94 s each on one H100.", "RPBE stresses of the perfect crystal, for its lattice, in the DFT code (1 atoms): 5 s on 16 vCPUs (AMD EPYC).", "RPBE single point, with a search for lower electronic states, in the DFT code, 8 runs (107 to 435 atoms): 26 to 100 s each on one H100.", "r²SCAN relaxations of forms, paths and saddles in the DFT code, 34 runs (434 atoms): 27 to 200 s each on one H100.", "r²SCAN relaxations of forms, paths and saddles in the DFT code, 4 runs (107 to 108 atoms): 167 to 876 s each on 8 vCPUs (AMD EPYC, Intel Xeon)."]}